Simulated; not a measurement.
{"series": "Reactions with Si2H6 in the gas: silylation, by its Si–SiH3, at a precursor's CH3", "what_changes": "the precursor, which may be a fragment of one or the product of its earlier exchanges, and may never have been made", "about": "These values are gathered from the members' own records, and the series may have further members that aren't given here. A pair of members is compared in the methods that have both. The methods disagree on it if two put it in opposite orders, each by more than any stated margin, and it's otherwise too close to tell if one is within that margin. Signs are counted likewise. A percentage is null where the mean size is within the margin. Agreement between methods doesn't show that they're right.", "quantities": [{"quantity": "the reaction's enthalpy at 298 K, in kJ/mol", "methods_and_checks": ["Single points in def2-TZVPD in PySCF, on ωB97X-D3(BJ) structures (or in a few cases ωB97X-V's) that the learned potential OrbMol-v2 proposed, with harmonic thermal terms. Each is one reaction of free molecules in the gas, which was listed by rule, and the pair may react faster in another way. Against measurements on small molecules, ωB97M-V missed three of our five marks. Its reaction enthalpies are off by 7 kJ/mol on average (8%) in 27 cases with no transition metal, which passed, and by 20 (24%) in 14 with one, which missed. Its 16 rates of abstraction are off threefold on average, which passed. Its 12 other rates are off twentyfold, and their changes between like cases by 106%, which missed. The worst are its only two of transition metals: Ti(NMe2)4 with NH3 is ten million times too slow, for no known reason, and Fe(CO)4 with H2, which changes spin, 20,000 times too fast. Its 20 activation energies are off by 7 kJ/mol (42%), which missed. In that order CCSD(T), which lacks that Ti case, is off by 6%, 16%, elevenfold, eightfold and 21%. Four more cases have no calculated rate. Nearly all the rates are of silanes and germanes, and none is of Mo, W, Ru, Rh or Ir, nor of an exchange between centres, a silylation, an addition to an oxo or a transfer of O."], "members": [{"member": "Al(CH3)2Cl + Si2H6 → Al(SiH3)(CH3)Cl + SiH3CH3", "ωB97M-V": 5.9, "PW6B95-D3(BJ)": 3.7, "PBE0-D3(BJ)": 3.3, "r²SCAN-D4": 6.2}, {"member": "Al(CH3)3 + Si2H6 → Al(SiH3)(CH3)2 + SiH3CH3", "ωB97M-V": 1.9, "PW6B95-D3(BJ)": -0.1, "PBE0-D3(BJ)": -1.0, "r²SCAN-D4": 1.8}, {"member": "Al(CH3CH(CH3)O)(CH3)2 + Si2H6 → Al(CH3CH(CH3)O)(SiH3)(CH3) + SiH3CH3", "ωB97M-V": 2.7, "PW6B95-D3(BJ)": -0.8, "PBE0-D3(BJ)": -0.2, "r²SCAN-D4": 3.1}, {"member": "AlH(CH3)2 + Si2H6 → AlH(SiH3)(CH3) + SiH3CH3", "ωB97M-V": 3.3, "PW6B95-D3(BJ)": 1.4, "PBE0-D3(BJ)": 0.5, "r²SCAN-D4": 3.2}, {"member": "B(CH3)3 + Si2H6 → CH3B(CH3)SiH3 + SiH3CH3", "ωB97M-V": 28.4, "PW6B95-D3(BJ)": 31.4, "PBE0-D3(BJ)": 32.9, "r²SCAN-D4": 31.9}, {"member": "Ga(CH3)3 + Si2H6 → Ga(SiH3)(CH3)2 + SiH3CH3", "ωB97M-V": -23.7, "PW6B95-D3(BJ)": -22.3, "PBE0-D3(BJ)": -21.0, "r²SCAN-D4": -21.6}, {"member": "In(CH3)3 + Si2H6 → In(SiH3)(CH3)2 + SiH3CH3", "ωB97M-V": -48.2, "PW6B95-D3(BJ)": -46.3, "PBE0-D3(BJ)": -44.9, "r²SCAN-D4": -45.8}, {"member": "Nb(CH3)3Cl2 + Si2H6 → Nb(SiH3)(CH3)2Cl2 + SiH3CH3", "ωB97M-V": -21.0, "PW6B95-D3(BJ)": -15.9, "PBE0-D3(BJ)": -13.0, "r²SCAN-D4": -3.5}, {"member": "Pt(CH3)2(CO)2 + Si2H6 → Pt(SiH3)(CH3)(CO)2 + SiH3CH3", "note": "Its own record has doubts.", "ωB97M-V": -93.1, "PW6B95-D3(BJ)": -85.0, "PBE0-D3(BJ)": -80.1, "r²SCAN-D4": -77.4}, {"member": "Pt(CH3)2(cod) + Si2H6 → Pt(SiH3)(CH3)(cod) + SiH3CH3 (cod is 1,5-cyclooctadiene, C8H12)", "note": "Its own record has doubts.", "ωB97M-V": -98.2, "PW6B95-D3(BJ)": -92.2, "PBE0-D3(BJ)": -86.4, "r²SCAN-D4": -85.7}, {"member": "Pt(CH3)3Cp + Si2H6 → Pt(SiH3)(CH3)2Cp + SiH3CH3 (Cp is cyclopentadienyl, C5H5)", "note": "Its own record has doubts.", "ωB97M-V": -127.0, "PBE0-D3(BJ)": -115.4, "r²SCAN-D4": -114.4}, {"member": "Pt(MeCp)(CH3)3 + Si2H6 → Pt(MeCp)(SiH3)(CH3)2 + SiH3CH3 (MeCp is methylcyclopentadienyl, C6H7)", "note": "Its own record has doubts.", "ωB97M-V": -125.9, "PW6B95-D3(BJ)": -118.4, "PBE0-D3(BJ)": -114.3, "r²SCAN-D4": -112.8}, {"member": "Ru(CH3)Cp(CO)2 + Si2H6 → Ru(SiH3)Cp(CO)2 + SiH3CH3 (Cp is cyclopentadienyl, C5H5)", "note": "Its own record has doubts.", "ωB97M-V": -130.9, "PW6B95-D3(BJ)": -124.6, "PBE0-D3(BJ)": -123.2, "r²SCAN-D4": -120.0}, {"member": "Si(CH3)3(N(CH3)2) + Si2H6 → CH3N(CH3)Si(CH3)2SiH3 + SiH3CH3", "ωB97M-V": 10.9, "PW6B95-D3(BJ)": 8.6, "PBE0-D3(BJ)": 8.6, "r²SCAN-D4": 9.6}, {"member": "Si(CH3)4 + Si2H6 → CH3Si(CH3)2SiH3 + SiH3CH3", "ωB97M-V": 9.2, "PW6B95-D3(BJ)": 7.3, "PBE0-D3(BJ)": 7.4, "r²SCAN-D4": 9.0}, {"member": "SiCl(CH3)3 + Si2H6 → CH3SiCl(CH3)SiH3 + SiH3CH3", "ωB97M-V": 15.8, "PW6B95-D3(BJ)": 13.8, "PBE0-D3(BJ)": 14.4, "r²SCAN-D4": 15.9}, {"member": "SiH(CH3)3 + Si2H6 → CH3SiH(CH3)SiH3 + SiH3CH3", "ωB97M-V": 7.3, "PW6B95-D3(BJ)": 6.0, "PBE0-D3(BJ)": 6.1, "r²SCAN-D4": 7.2}, {"member": "Sn(CH3)4 + Si2H6 → Sn(SiH3)(CH3)3 + SiH3CH3", "ωB97M-V": -39.4, "PW6B95-D3(BJ)": -38.4, "PBE0-D3(BJ)": -37.1, "r²SCAN-D4": -37.6}, {"member": "Ta(CH3)3Cl2 + Si2H6 → Ta(SiH3)(CH3)2Cl2 + SiH3CH3", "ωB97M-V": -4.3, "PW6B95-D3(BJ)": -4.8, "PBE0-D3(BJ)": -2.6, "r²SCAN-D4": 0.1}, {"member": "Ti(CH3)2Cp2 + Si2H6 → Ti(SiH3)(CH3)Cp2 + SiH3CH3 (Cp is cyclopentadienyl, C5H5)", "note": "Its own record has doubts.", "ωB97M-V": -65.7, "PW6B95-D3(BJ)": -62.0, "PBE0-D3(BJ)": -61.5, "r²SCAN-D4": -49.2}, {"member": "Ti(CH3)Cl3 + Si2H6 → Ti(SiH3)Cl3 + SiH3CH3", "note": "Its own record has doubts.", "ωB97M-V": -2.9, "PW6B95-D3(BJ)": 1.6, "PBE0-D3(BJ)": 6.3, "r²SCAN-D4": 12.3}, {"member": "W(CH3)6 + Si2H6 → W(SiH3)(CH3)5 + SiH3CH3", "note": "Its own record has doubts.", "ωB97M-V": -60.9, "PW6B95-D3(BJ)": -59.9, "PBE0-D3(BJ)": -58.1, "r²SCAN-D4": -50.5}, {"member": "Zn(CH3)2 + Si2H6 → Zn(SiH3)(CH3) + SiH3CH3", "ωB97M-V": -37.4, "PW6B95-D3(BJ)": -34.4, "PBE0-D3(BJ)": -32.2, "r²SCAN-D4": -31.7}], "agreement": {"margin": 4.0, "all methods": {"on_each_member's_sign": {"agree": 16, "disagree": 0, "too_close_to_tell": 7}, "on_each_pair's_order": {"agree": 221, "disagree": 5, "too_close_to_tell": 27}}, "PBE0-D3(BJ) against ωB97M-V": {"on_each_member's_sign": {"agree": 17, "disagree": 0, "too_close_to_tell": 6}, "on_each_pair's_order": {"agree": 225, "disagree": 3, "too_close_to_tell": 25}, "mean_difference": 3.55, "mean_absolute_difference_as_percent_of_the_mean_size": 12.2, "mean_absolute_difference_in_changes_between_members_as_percent_of_their_mean_size": 11.0}, "r²SCAN-D4 against ωB97M-V": {"on_each_member's_sign": {"agree": 17, "disagree": 0, "too_close_to_tell": 6}, "on_each_pair's_order": {"agree": 221, "disagree": 5, "too_close_to_tell": 27}, "mean_difference": 6.23, "mean_absolute_difference_as_percent_of_the_mean_size": 15.2, "mean_absolute_difference_in_changes_between_members_as_percent_of_their_mean_size": 13.2}, "PW6B95-D3(BJ) against ωB97M-V": {"on_each_member's_sign": {"agree": 17, "disagree": 0, "too_close_to_tell": 5}, "on_each_pair's_order": {"agree": 210, "disagree": 0, "too_close_to_tell": 21}, "mean_difference": 1.59, "mean_absolute_difference_as_percent_of_the_mean_size": 8.4, "mean_absolute_difference_in_changes_between_members_as_percent_of_their_mean_size": 7.9}}}, {"quantity": "the enthalpy of the fastest path's highest saddle over the free reactants at 298 K, in kJ/mol", "methods_and_checks": ["Single points in def2-TZVPD in PySCF, on ωB97X-D3(BJ) structures (or in a few cases ωB97X-V's) that the learned potential OrbMol-v2 proposed, with harmonic thermal terms. Each is one reaction of free molecules in the gas, which was listed by rule, and the pair may react faster in another way. Against measurements on small molecules, ωB97M-V missed three of our five marks. Its reaction enthalpies are off by 7 kJ/mol on average (8%) in 27 cases with no transition metal, which passed, and by 20 (24%) in 14 with one, which missed. Its 16 rates of abstraction are off threefold on average, which passed. Its 12 other rates are off twentyfold, and their changes between like cases by 106%, which missed. The worst are its only two of transition metals: Ti(NMe2)4 with NH3 is ten million times too slow, for no known reason, and Fe(CO)4 with H2, which changes spin, 20,000 times too fast. Its 20 activation energies are off by 7 kJ/mol (42%), which missed. In that order CCSD(T), which lacks that Ti case, is off by 6%, 16%, elevenfold, eightfold and 21%. Four more cases have no calculated rate. Nearly all the rates are of silanes and germanes, and none is of Mo, W, Ru, Rh or Ir, nor of an exchange between centres, a silylation, an addition to an oxo or a transfer of O."], "members": [{"member": "Al(CH3)2Cl + Si2H6 → Al(SiH3)(CH3)Cl + SiH3CH3", "ωB97M-V": 138.7, "PW6B95-D3(BJ)": 122.0, "PBE0-D3(BJ)": 116.6, "r²SCAN-D4": 120.2}, {"member": "Al(CH3)3 + Si2H6 → Al(SiH3)(CH3)2 + SiH3CH3", "ωB97M-V": 127.9, "PW6B95-D3(BJ)": 111.7, "PBE0-D3(BJ)": 106.2, "r²SCAN-D4": 109.5}, {"member": "Al(CH3CH(CH3)O)(CH3)2 + Si2H6 → Al(CH3CH(CH3)O)(SiH3)(CH3) + SiH3CH3", "ωB97M-V": 142.2, "PW6B95-D3(BJ)": 124.8, "PBE0-D3(BJ)": 121.0, "r²SCAN-D4": 123.0}, {"member": "AlH(CH3)2 + Si2H6 → AlH(SiH3)(CH3) + SiH3CH3", "ωB97M-V": 129.1, "PW6B95-D3(BJ)": 112.5, "PBE0-D3(BJ)": 106.9, "r²SCAN-D4": 109.3}, {"member": "B(CH3)3 + Si2H6 → CH3B(CH3)SiH3 + SiH3CH3", "ωB97M-V": 157.1, "PW6B95-D3(BJ)": 150.8, "PBE0-D3(BJ)": 147.9, "r²SCAN-D4": 156.6}, {"member": "Ga(CH3)3 + Si2H6 → Ga(SiH3)(CH3)2 + SiH3CH3", "ωB97M-V": 135.9, "PW6B95-D3(BJ)": 125.8, "PBE0-D3(BJ)": 119.9, "r²SCAN-D4": 117.4}, {"member": "Nb(CH3)3Cl2 + Si2H6 → Nb(SiH3)(CH3)2Cl2 + SiH3CH3", "ωB97M-V": 125.9, "PW6B95-D3(BJ)": 99.2, "PBE0-D3(BJ)": 108.7, "r²SCAN-D4": 126.5}, {"member": "Pt(CH3)2(CO)2 + Si2H6 → Pt(SiH3)(CH3)(CO)2 + SiH3CH3", "note": "Its own record has doubts.", "ωB97M-V": 82.5, "PW6B95-D3(BJ)": 88.8, "PBE0-D3(BJ)": 87.6, "r²SCAN-D4": 91.1}, {"member": "Pt(CH3)2(cod) + Si2H6 → Pt(SiH3)(CH3)(cod) + SiH3CH3 (cod is 1,5-cyclooctadiene, C8H12)", "note": "Its own record has doubts.", "ωB97M-V": 67.8, "PW6B95-D3(BJ)": 61.4, "PBE0-D3(BJ)": 66.3, "r²SCAN-D4": 74.1}, {"member": "Pt(CH3)3Cp + Si2H6 → Pt(SiH3)(CH3)2Cp + SiH3CH3 (Cp is cyclopentadienyl, C5H5)", "note": "Its own record has doubts.", "ωB97M-V": 136.8, "PW6B95-D3(BJ)": 133.1, "PBE0-D3(BJ)": 125.8, "r²SCAN-D4": 118.3}, {"member": "Pt(MeCp)(CH3)3 + Si2H6 → Pt(MeCp)(SiH3)(CH3)2 + SiH3CH3 (MeCp is methylcyclopentadienyl, C6H7)", "note": "Its own record has doubts.", "ωB97M-V": 146.3, "PW6B95-D3(BJ)": 144.4, "PBE0-D3(BJ)": 137.2, "r²SCAN-D4": 138.0}, {"member": "Ru(CH3)Cp(CO)2 + Si2H6 → Ru(SiH3)Cp(CO)2 + SiH3CH3 (Cp is cyclopentadienyl, C5H5)", "note": "Its own record has doubts.", "ωB97M-V": 147.4, "PW6B95-D3(BJ)": 134.1, "PBE0-D3(BJ)": 134.5, "r²SCAN-D4": 134.7}, {"member": "Si(CH3)3(N(CH3)2) + Si2H6 → CH3N(CH3)Si(CH3)2SiH3 + SiH3CH3", "ωB97M-V": 328.9, "PW6B95-D3(BJ)": 312.4, "PBE0-D3(BJ)": 313.4, "r²SCAN-D4": 321.7}, {"member": "Si(CH3)4 + Si2H6 → CH3Si(CH3)2SiH3 + SiH3CH3", "ωB97M-V": 343.2, "PW6B95-D3(BJ)": 328.8, "PBE0-D3(BJ)": 327.6, "r²SCAN-D4": 335.9}, {"member": "SiCl(CH3)3 + Si2H6 → CH3SiCl(CH3)SiH3 + SiH3CH3", "ωB97M-V": 333.1, "PW6B95-D3(BJ)": 310.4, "PBE0-D3(BJ)": 311.4, "r²SCAN-D4": 320.0}, {"member": "SiH(CH3)3 + Si2H6 → CH3SiH(CH3)SiH3 + SiH3CH3", "ωB97M-V": 344.2, "PW6B95-D3(BJ)": 324.5, "PBE0-D3(BJ)": 322.4, "r²SCAN-D4": 328.1}, {"member": "Sn(CH3)4 + Si2H6 → Sn(SiH3)(CH3)3 + SiH3CH3", "ωB97M-V": 271.0, "PW6B95-D3(BJ)": 252.0, "PBE0-D3(BJ)": 252.0, "r²SCAN-D4": 250.8}, {"member": "Ti(CH3)2Cp2 + Si2H6 → Ti(SiH3)(CH3)Cp2 + SiH3CH3 (Cp is cyclopentadienyl, C5H5)", "note": "Its own record has doubts.", "ωB97M-V": 189.8, "PW6B95-D3(BJ)": 175.0, "PBE0-D3(BJ)": 178.5, "r²SCAN-D4": 183.2}, {"member": "Ti(CH3)Cl3 + Si2H6 → Ti(SiH3)Cl3 + SiH3CH3", "note": "Its own record has doubts.", "ωB97M-V": 152.1, "PW6B95-D3(BJ)": 124.0, "PBE0-D3(BJ)": 126.1, "r²SCAN-D4": 135.2}, {"member": "W(CH3)6 + Si2H6 → W(SiH3)(CH3)5 + SiH3CH3", "note": "Its own record has doubts.", "ωB97M-V": 115.3, "PW6B95-D3(BJ)": 102.9, "PBE0-D3(BJ)": 117.1, "r²SCAN-D4": 139.2}, {"member": "Zn(CH3)2 + Si2H6 → Zn(SiH3)(CH3) + SiH3CH3", "ωB97M-V": 152.2, "PW6B95-D3(BJ)": 143.7, "PBE0-D3(BJ)": 139.0, "r²SCAN-D4": 130.8}], "agreement": {"margin": 4.0, "all methods": {"on_each_member's_sign": {"agree": 21, "disagree": 0}, "on_each_pair's_order": {"agree": 173, "disagree": 20, "too_close_to_tell": 17}}, "PW6B95-D3(BJ) against ωB97M-V": {"on_each_member's_sign": {"agree": 21, "disagree": 0}, "on_each_pair's_order": {"agree": 188, "disagree": 4, "too_close_to_tell": 18}, "mean_difference": -13.6, "mean_absolute_difference_as_percent_of_the_mean_size": 7.9, "mean_absolute_difference_in_changes_between_members_as_percent_of_their_mean_size": 10.2}, "PBE0-D3(BJ) against ωB97M-V": {"on_each_member's_sign": {"agree": 21, "disagree": 0}, "on_each_pair's_order": {"agree": 187, "disagree": 6, "too_close_to_tell": 17}, "mean_difference": -14.3, "mean_absolute_difference_as_percent_of_the_mean_size": 8.4, "mean_absolute_difference_in_changes_between_members_as_percent_of_their_mean_size": 10.2}, "r²SCAN-D4 against ωB97M-V": {"on_each_member's_sign": {"agree": 21, "disagree": 0}, "on_each_pair's_order": {"agree": 180, "disagree": 13, "too_close_to_tell": 17}, "mean_difference": -9.7, "mean_absolute_difference_as_percent_of_the_mean_size": 7.5, "mean_absolute_difference_in_changes_between_members_as_percent_of_their_mean_size": 13.8}}}]}